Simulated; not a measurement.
{"formula": "LaCu2InSi", "space_group": "P4/nmm", "property": "Bader charges", "method": {"name": "r²SCAN, with Bader's analysis of the density", "program": "our DFT code", "known_error": "In our tests on over 100 crystals, our DFT code's and VASP's mean charges of an element differed by 0.01 e in the median, and by about 0.3 e at most, in perchlorates, where our DFT code's match a calculation with all the electrons."}, "notes": ["Sites are numbered by element in the order of the structure's list, and are given only where an element's atoms differ by 0.05 e or more.", "A Bader charge is not an oxidation state: in a salt it's usually smaller, and in an alloy it also counts how the atoms share the space.", "Our own script averages the atoms' charges, and gives any maximum of the density on a bond between two like atoms of a non-metal or metalloid to those atoms.", "Electrons between the atoms, as in an electride, count as an atom's unless the density has a maximum there."], "values": {"mean_charges_e": {"La": 1.53, "Cu": -0.45, "In": -0.11, "Si": -0.51}, "charges_of_unlike_sites_e": {"Cu1": -0.32, "Cu2": -0.59}, "mean_basin_volumes_Å3": {"La": 21.8, "Cu": 16.2, "In": 22.4, "Si": 18.8}}, "structure": {"origin_choice": 2, "cell": {"a": 4.257, "c": 10.517}, "sites": [["La", "2c", 0.25, 0.25, 0.2225], ["Cu", "2a", 0.75, 0.25, 0], ["Cu", "2c", 0.25, 0.25, 0.6596], ["In", "2b", 0.75, 0.25, 0.5], ["Si", "2c", 0.25, 0.25, 0.8824]], "relaxed_in": "r²SCAN", "starting_structure": "a guess, made by putting other elements into another crystal's structure, and relaxing or resizing it with learned potentials"}, "ground_state": {"method": "r²SCAN", "program": "our DFT code", "energy_above_hull_meV_per_atom": 0, "magnetic_order": "none"}, "run_times": {"this_property": ["Our DFT code, r²SCAN single point with Bader charges (10 atoms, 486 k-points): 31 s on 4 vCPUs (AMD EPYC)."]}}